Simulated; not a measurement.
{"material": "P-6m2 WN(10-10) on P-4m2 InGaSb₂(001) [zincblende (100)]", "family": "metals on semiconductors and insulators", "design": {"substrate": "InGaSb2", "film": "WN", "fit": 1}, "method": "One abrupt interface between two stoichiometric slabs in vacuum, at 0 K, with the film strained to the substrate. Indices are on the axes of each space group's standard setting. Each crystal was relaxed beforehand in r²SCAN+rVV10 in VASP. The learned potential PET-MAD ranked its faces and endings, and with D3 chose the arrangement, and but for magnetic metals and some other magnets set the film's thinning and inner displacements and each slab's far face, which DFT holds as they are. r²SCAN+rVV10 in our DFT code (PAW, 480 eV, dipole correction) relaxed up to 6 Å on each side of the interface, and the same atoms of each slab alone, for up to three pairs of endings. The values are those of the pair with the highest work of separation less the cost of its two cuts, which is the potential's less what the bare slabs gain in DFT. Band edges are those of the unstrained bulk crystals in HSE06, plus any spin–orbit shift, lined up by the atoms' potentials in each slab's middle, and followed to the interface along any field there. The spin–orbit shifts of InGaSb₂ are HSE06's own, on that build. They're how far the whole zone's edges move, against the mean potential, when the coupling is turned on.", "check_against_measurements": {"summary": "The barriers were compared with published measurements on 249 pairs, whatever face was measured and with a pair's two barriers related by its measured gap, and were 0.45 eV off for electrons and 0.53 for holes (root mean square), with the largest misses on wide gaps. Their differences between two substrates under one metal beat predicting none, though for electrons only narrowly without the gaps of over 5 eV, but those between two metals on one substrate didn't: they were 0.44 eV off against 0.38, though 70% of those measured at 0.2 eV or more had the right sign. The works were compared with those of 62 pairs, mostly from liquid drops on ceramics or glass and then raised by 28% (the median by which the solid metals' calculated surface energies exceed their liquids' measured surface tensions), and were 0.76 J/m² too high on average, most of all on nitrides, SiC and diamond, and their differences were worse than predicting none (1.04 against 0.54 J/m²). The dipole is unchecked. Where two metals' barriers were calculated to differ by 0.65 eV or more, the measured difference was typically a third of that, so a ranking of metals is the calculation's, and may not hold in real contacts. The 25 electron barriers that were calculated at 0.6 eV or less, with 1.5 eV or more for holes, were 0.5 eV too low on average. About a fifth of the library was added after this comparison: most of its magnets, ordered alloys and semimetals, every crystal of over 24 atoms, and those with Pr, Nd or a noble gas. Eleven electron barriers with those metals, seven of them Cr's, were then 0.77 eV off, or 0.43 without Cr on BN, which was 2.2 eV too low. Three more were stopped unfinished.", "properties": {"electron barrier": {"bar": "missed, with an error in a change of substrate of 0.63 eV, against a bar of 0.40 and 1.31 for predicting no change", "least_change_taken_as_resolved": "0.65 eV"}, "hole barrier": {"bar": "missed, with an error in a change of substrate of 0.80 eV, against a bar of 0.40 and 1.71 for predicting no change", "least_change_taken_as_resolved": "0.8 eV"}}, "failed": {"a barrier's change between two metals on one substrate": "an error of 0.44 eV, against a bar of 0.40 and 0.38 for predicting no change", "work of separation": "an error in a change of 1.04 J/m², against a bar of 0.45 and 0.54 for predicting no change"}}, "known_limit": "Against measurements of liquid metals on crystals with a gap, this method's works of separation did worse than predicting no change. They are those of ideal, clean faces, and can be many times the measured ones, above all on diamond, SiC and nitrides.", "warnings": ["Under this face, InGaSb₂'s ordered cell has planes with unlike shares of In and Ga, where a random alloy's are alike. So its bare levels and the values belong to this ordering and ending, and needn't be the alloy's.", "InGaSb₂ is a small ordered cell, which stands for a crystal whose mixed atoms are usually disordered. Its gap and band edges may differ from a random one's by a few tenths of an eV.", "Nothing tests how far the two crystals would react in time, or whether this interface could be grown. Other faces, endings or oxygen contents can give very different values."], "caution": "Some of these results are doubtful; see the notes after them.", "substrate": {"formula": "InGaSb2", "space_group": "P-4m2", "lattice_lengths_A": [4.445, 4.445, 6.388], "face": "(001)", "cells_in_the_ending": 2, "outer_planes_before_relaxing": "In, Sb₂ at 1.7 Å", "on_the_relaxed_bare_face": "each element's outermost atom lies at a depth of 0.0 Å for In, 0.3 Å for Sb and 1.9 Å for Ga", "hse06_gap_eV": 0.08, "r2scan_rvv10_gap_without_spin_orbit_coupling_eV": 0.06, "spin_orbit_coupling_included": true, "bare_ionisation_energy_eV": 4.09, "bare_electron_affinity_eV": 4.0}, "film": {"formula": "WN", "space_group": "P-6m2", "lattice_lengths_A": [2.845, 2.845, 2.888], "face": "(10-10)", "cells_in_the_ending": 1, "outer_planes_before_relaxing": "N, W at 0.8 Å, N at 2.5 Å", "on_the_relaxed_bare_face": "each element's outermost atom lies at a depth of 0.0 Å for N and 0.7 Å for W", "note": "The lattice lengths are the unstrained crystal's, and the bare levels the strained film's.", "bare_work_function_eV": 5.02}, "fit": "5 cells of WN(10-10) on 2 of InGaSb₂(001), in 39.5 Å² and 82 atoms; the film is strained by −1.2% and −2.7% in the plane and +2.1% along its normal", "values": {"electron_barrier_eV": null, "hole_barrier_eV": null, "work_of_separation_J_per_m2": 0.53, "shortest_distance_across_A": 2.51, "interface_dipole_eV": null}, "standard_errors": {"work_of_separation_J_per_m2": 0.03, "electron_barrier_eV": null, "hole_barrier_eV": null, "interface_dipole_eV": null, "shortest_distance_across_A": 0.23}, "definitions": {"electron_barrier_eV": "The substrate's conduction edge less the Fermi level.", "hole_barrier_eV": "The Fermi level less the substrate's valence edge.", "work_of_separation_J_per_m2": "The energy to part the interface into two relaxed slabs, with the film still strained.", "shortest_distance_across_A": "The shortest distance between an atom of the substrate and one of the film.", "interface_dipole_eV": "How far joining raises the film's levels against the substrate's, from where a common vacuum level puts them.", "standard_errors": "Rough allowances for tied endings, a field in a slab, charge in r²SCAN's bands or a semimetal's gap on the k-mesh. They aren't statistical, and leave out the method's own error."}, "search": ["the learned potential PET-MAD, with D3's dispersion, relaxed 32 placings of 2 pairs of endings, and has a work of separation of 0.48 J/m² for this one", "InGaSb₂(001) is made neutral by a partly filled outer plane, and ends, before relaxing and in 2 cells of its face, in In, Sb₂ at 1.7 Å", "WN ends, before relaxing and in one cell of its face, in N, W at 0.8 Å, N at 2.5 Å", "InGaSb₂'s indices are on its ordered cell's axes, and its (001) is the (100) face of its parent zincblende"], "other_endings": null, "bonding": "shortest distance across 2.51 Å (N–In, the film's atom first); contacts within 1.17 times their covalent radii and 0.7 Å of both atoms' shortest: none", "structure": {"cell_A": [[4.445, 4.445, 0.0], [-4.445, 4.445, 0.0], [0.0, 0.0, 50.4]], "symbols": "In Sb Sb Ga Ga Sb Sb In In Sb Sb Ga Ga Sb Sb In In Sb Sb Ga Ga Sb Sb In In Sb Sb Ga Ga Sb Sb In W N W N W N W N W N W N W N W N W N W N W N W N W N W N W N W N W N W N W N W N W N W N W N W N W N", "substrate_atoms": 32, "positions_from_the_learned_potential_A": [[-0.0, 0.01, 7.11], [-0.0, 6.23, 7.26], [-0.0, 2.68, 7.26], [2.22, 2.23, 8.81], [-2.23, 2.23, 8.81], [2.25, 4.45, 10.34], [-2.24, 4.45, 10.34], [0.0, 0.0, 12.03], [0.0, 4.44, 12.03], [0.0, 6.67, 13.74], [0.0, 2.22, 13.74], [2.22, 2.22, 15.23], [-2.22, 2.22, 15.23], [2.22, 4.44, 16.72], [-2.22, 4.44, 16.72], [0.0, 0.0, 18.42], [0.0, 4.44, 18.42], [0.0, 6.67, 20.13], [0.0, 2.22, 20.13], [2.22, 2.22, 21.62], [-2.22, 2.22, 21.62], [2.22, 4.44, 23.1], [-2.22, 4.44, 23.1], [0.0, 0.0, 24.81], [0.0, 4.44, 24.81], [0.01, 6.65, 26.5], [-0.02, 2.24, 26.49], [2.21, 2.23, 27.98], [2.22, 6.66, 28.04], [2.61, 4.41, 29.51], [-2.63, 4.48, 29.49], [-0.02, 4.47, 30.49], [2.16, 6.69, 43.29], [0.38, 5.8, 42.54], [0.82, 7.14, 40.87], [-0.96, 6.25, 40.01], [2.16, 6.69, 38.35], [0.38, 5.8, 37.5], [0.83, 7.14, 35.84], [-0.95, 6.25, 35.03], [2.17, 6.69, 33.36], [0.38, 5.77, 32.58], [1.27, 4.03, 43.29], [-0.51, 3.14, 42.54], [-0.07, 4.47, 40.87], [-1.84, 3.59, 40.01], [1.27, 4.03, 38.35], [-0.51, 3.14, 37.5], [-0.06, 4.47, 35.85], [-1.84, 3.58, 35.03], [1.3, 4.02, 33.38], [-0.49, 3.15, 32.59], [0.38, 1.36, 43.29], [3.04, 4.91, 42.54], [-0.96, 1.81, 40.87], [1.71, 5.36, 40.01], [0.38, 1.36, 38.35], [3.04, 4.91, 37.5], [-0.95, 1.8, 35.84], [1.71, 5.37, 35.03], [0.4, 1.35, 33.37], [3.07, 4.92, 32.64], [-0.51, 7.58, 43.29], [2.15, 2.25, 42.54], [2.6, 3.58, 40.87], [0.82, 2.7, 40.01], [-0.51, 7.58, 38.35], [2.16, 2.25, 37.5], [2.61, 3.58, 35.84], [0.82, 2.7, 35.03], [-0.5, 7.58, 33.36], [2.16, 2.24, 32.65], [-1.4, 4.91, 43.29], [-3.18, 4.03, 42.54], [-2.74, 5.36, 40.87], [4.38, 4.47, 40.01], [-1.4, 4.92, 38.35], [-3.18, 4.03, 37.5], [-2.73, 5.36, 35.84], [4.38, 4.47, 35.03], [-1.4, 4.92, 33.38], [-3.18, 4.01, 32.65]], "relaxed_positions_A": [[-0.0, 0.01, 7.11], [-0.0, 6.23, 7.26], [-0.0, 2.68, 7.26], [2.22, 2.23, 8.81], [-2.23, 2.23, 8.81], [2.25, 4.45, 10.34], [-2.24, 4.45, 10.34], [0.0, 0.0, 12.03], [0.0, 4.44, 12.03], [0.0, 6.67, 13.74], [0.0, 2.22, 13.74], [2.22, 2.22, 15.23], [-2.22, 2.22, 15.23], [2.22, 4.44, 16.72], [-2.22, 4.44, 16.72], [0.0, 0.0, 18.42], [0.0, 4.44, 18.42], [0.0, 6.67, 20.13], [0.0, 2.22, 20.13], [2.22, 2.22, 21.62], [-2.22, 2.22, 21.62], [2.22, 4.44, 23.1], [-2.22, 4.44, 23.1], [0.0, 0.0, 24.81], [0.0, 4.44, 24.81], [0.01, 6.65, 26.5], [-0.02, 2.24, 26.5], [2.21, 2.23, 27.97], [2.22, 6.67, 28.04], [2.62, 4.41, 29.51], [-2.64, 4.48, 29.5], [-0.02, 4.46, 30.52], [2.16, 6.69, 43.35], [0.39, 5.8, 42.61], [0.83, 7.13, 40.94], [-0.95, 6.25, 40.08], [2.16, 6.69, 38.42], [0.39, 5.8, 37.57], [0.84, 7.14, 35.91], [-0.94, 6.25, 35.1], [2.16, 6.69, 33.43], [0.38, 5.79, 32.62], [1.28, 4.02, 43.35], [-0.5, 3.13, 42.61], [-0.06, 4.47, 40.94], [-1.84, 3.58, 40.08], [1.28, 4.02, 38.42], [-0.5, 3.13, 37.57], [-0.06, 4.47, 35.92], [-1.83, 3.58, 35.11], [1.29, 4.02, 33.45], [-0.5, 3.14, 32.63], [0.39, 1.35, 43.35], [3.05, 4.91, 42.61], [-0.95, 1.8, 40.94], [1.72, 5.36, 40.08], [0.39, 1.35, 38.42], [3.05, 4.91, 37.57], [-0.95, 1.8, 35.91], [1.71, 5.36, 35.11], [0.39, 1.35, 33.43], [3.05, 4.92, 32.71], [-0.5, 7.58, 43.35], [2.16, 2.24, 42.61], [2.61, 3.58, 40.94], [0.83, 2.69, 40.08], [-0.5, 7.58, 38.42], [2.16, 2.24, 37.57], [2.61, 3.58, 35.92], [0.82, 2.68, 35.11], [-0.5, 7.58, 33.43], [2.16, 2.24, 32.69], [-1.39, 4.91, 43.35], [-3.17, 4.02, 42.61], [-2.73, 5.36, 40.94], [4.39, 4.47, 40.08], [-1.39, 4.91, 38.42], [-3.17, 4.02, 37.57], [-2.72, 5.36, 35.91], [4.39, 4.47, 35.12], [-1.41, 4.92, 33.45], [-3.17, 4.01, 32.7]], "largest_force_eV_per_A": 0.072}, "notes_on_the_results": {"warnings": ["InGaSb₂'s bare levels, and so the dipole, are those of its partly filled plane, and may be far from a real surface's. So may the line-up, where the crystals hardly bond.", "Spin–orbit coupling may close or invert InGaSb₂'s gap, so its edges may be out by a few tenths of an eV.", "The Fermi level has reached r²SCAN's own valence band, whose carriers hold it back, so the barriers are less sure. The edges are read just behind the relaxed atoms.", "Alone, the slab of InGaSb₂ has rearranged, moving an atom of In by 1.3 Å. Its bare levels are that slab's, and the work is measured against it.", "The comparison with measurements had no search of the whole zone, and took every spin–orbit shift from r²SCAN, so it doesn't test how the edges of InGaSb₂ are found here.", "Another pair of endings ties with the first, in this ranking or in the potential's alone, so its values could have come first."], "why_null": "Values of electron_barrier_eV, hole_barrier_eV, interface_dipole_eV and other_endings that aren't known to be sound are left out."}, "run_times": ["structure search with the learned potential PET-MAD and D3 (82 atoms): 207 s on 16 vCPUs (AMD EPYC).", "r²SCAN+rVV10 potentials and edges of a bulk crystal in our DFT code (4 atoms): 4 s on 16 vCPUs (AMD EPYC).", "HSE06 band edges of a bulk crystal in our DFT code (4 atoms): 6 s on 16 vCPUs (AMD EPYC).", "r²SCAN+rVV10 relaxation of a slab in our DFT code, 5 runs (32 to 82 atoms): 74 to 410 s each on 16 vCPUs (Intel Xeon).", "r²SCAN+rVV10 single point of a slab in our DFT code, 5 runs (32 to 82 atoms): 33 to 188 s each on 16 vCPUs (AMD EPYC, Intel Xeon).", "HSE06 band edges of InGaSb₂, at listed points and over the zone, in our DFT code (4 atoms): 8 s on 16 vCPUs (AMD EPYC).", "HSE06 band edges of InGaSb₂ over the zone, without and with spin–orbit coupling, each started from r²SCAN, in our DFT code (4 atoms): 70 s on 16 vCPUs (Intel Xeon)."]}